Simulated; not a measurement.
{"formula": "Rb2SbO(OH)5", "space_group": "P-1", "property": "orbital make-up of the electronic states", "method": {"name": "r²SCAN, with Löwdin's projections of the states", "program": "our DFT code", "known_error": "In our tests on 61 crystals, our DFT code and VASP agreed within 0.05 eV on a centre and 1 point on a share nine times in ten, but another choice of orbitals often changes a share by 10 to 60% of itself, and typically moves a centre by 0.1 eV, or by 0.3 for an early metal's d and 0.7 for a metal's p."}, "notes": ["Our DFT code projects the states on free atoms' orbitals, made orthogonal by Löwdin's method, and our own script averages over energy, so counts and shares are approximate.", "A shell's centre is the mean energy of the middle 80% of its filled states, over all its element's atoms, and its marks are the means around their 10% and 90% points. Its count includes its share of the bonds, so a formally empty shell has one too.", "What a shell has below the lowest energy that is counted, as in the 2s bands of N, O and F, is left out, so its count can be short.", "Energies are from the valence-band top, and states are counted down to −12 eV, or −17 for Rb 4p and Sb 5s. A shell may have gaps between its marks, so its centre is a mean and needn't be a level. Weight in a distant band can pull a mark far out, and the centre too.", "The shares of the highest filled and the lowest empty state are means over any states that are degenerate with them. Those within 0.3 eV can differ, since a flatter band nearby can outweigh that state.", "These states are calculated without spin–orbit coupling, which would split Rb 4p and Sb 5p.", "The remaining notes are on the crystal's structure and ground state.", "The gap in r²SCAN is typically 20 to 30% too narrow, by our tests."], "caution": "Some of these results are doubtful; see the notes after them.", "structure": {"cell": {"a": 5.353, "b": 6.808, "c": 9.348, "alpha": 84.45, "beta": 78.54, "gamma": 86.55}, "sites": [["Rb", "2i", 0.1665, 0.2301, 0.4164], ["Rb", "2i", 0.27, 0.693, 0.9251], ["Sb", "2i", 0.4687, 0.2311, 0.7256], ["O", "2i", 0.2215, 0.4502, 0.6739], ["O", "2i", 0.2292, 0.0198, 0.7046], ["O", "2i", 0.2535, 0.2485, 0.9256], ["O", "2i", 0.3143, 0.564, 0.2237], ["O", "2i", 0.3167, 0.9802, 0.1765], ["O", "2i", 0.3512, 0.7826, 0.4707], ["H", "2i", 0.1329, 0.5899, 0.2615], ["H", "2i", 0.1355, 0.9582, 0.2127], ["H", "2i", 0.3002, 0.9471, 0.618], ["H", "2i", 0.2987, 0.1416, 0.9941], ["H", "2i", 0.3009, 0.5484, 0.596]], "relaxed_in": "r²SCAN", "starting_structure": "a guess, made by putting other elements into another crystal's structure, and relaxing or resizing it with learned potentials"}, "values": {"filled_shells": {"Rb 4p": {"electrons_per_atom": 6.0, "centre_eV": -8.73, "lower_mark_eV": -9.0, "upper_mark_eV": -8.3}, "Sb 5s": {"electrons_per_atom": 0.8, "centre_eV": -8.28, "lower_mark_eV": -11.6, "upper_mark_eV": -4.8}, "Sb 5p": {"electrons_per_atom": 1.2, "centre_eV": -4.7, "lower_mark_eV": -6.8, "upper_mark_eV": -2.6}, "O 2p": {"electrons_per_atom": 5.1, "centre_eV": -2.46, "lower_mark_eV": -6.3, "upper_mark_eV": -0.4}, "H 1s": {"electrons_per_atom": 0.3, "centre_eV": -5.73, "lower_mark_eV": -8.0, "upper_mark_eV": -3.8}}, "shares_within_0.3_eV_of_the_valence_band_top_percent": {"O 2p": 96, "Sb 5p": 1, "the rest": 3}, "shares_within_0.3_eV_of_the_conduction_band_bottom_percent": {"O 2p": 21, "Sb 5s": 19, "H 1s": 7, "the rest": 54}, "shares_of_the_highest_filled_state_percent": {"O 2p": 96, "the rest": 3}, "shares_of_the_lowest_empty_state_percent": {"O 2p": 18, "Sb 5s": 17, "H 1s": 7, "the rest": 58}}, "ground_state": {"method": "r²SCAN", "program": "our DFT code", "energy_above_hull_meV_per_atom": 0, "magnetic_order": "none"}, "notes_on_the_results": {"notes": ["The highest energy at which Rb 4p holds most of the states is −8.30 eV, with no empty range between that and the next filled states.", "The rest of the states lies in shells that aren't named, such as most elements' outer s, or in no orbital, as between the atoms. At the conduction-band bottom it is so large that the named shells are a poor description. Most metals' empty p shells aren't projected on, so their neighbours' counts and shares take in part of that weight."]}, "run_times": {"this_property": ["Our DFT code, r²SCAN single point with density of states (28 atoms, 60 k-points, 528-point k-mesh for the density of states): 38 s on 16 vCPUs (AMD EPYC)."]}}